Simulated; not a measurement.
{"series": "Thermal ALD on Rh(111) from Rh(EtCp)(CO)2", "what_changes": "the co-reactant", "about": "These values are gathered from the members' own records, and the series may have further members that aren't given here. A pair of members is compared in the methods that have both. The methods disagree on it if two put it in opposite orders, each by more than any stated margin, and it's otherwise too close to tell if one is within that margin. Signs are counted likewise. A percentage is null where the mean size is within the margin. Agreement between methods doesn't show that they're right.", "quantities": [{"quantity": "the lowest temperature at which the film grows, limited or not, in K", "methods_and_checks": ["Our own mean-field simulations of thermal ALD on one face of the film, every 25 °C from 50 to 650 °C, with rate constants from plane-wave DFT: rev-vdW-DF2's structures and vibrations, and each functional's single points. Doses are 10 Pa of the precursor for 2 s and 100 Pa of each co-reactant for 10 s. optB88-vdW is close kin to rev-vdW-DF2, and RPBE has no dispersion, which can give a molecule a false barrier to landing. The model has only the film's own surface and buries free carbon only where a quantity says so, so it can miss the decomposition that ends a real window. It assumes that by-products never return, so that an uphill cycle can run, that a dose of Si or B limits itself, and that just one layer of a compound film can react in a cycle, and mixes freely. It also assumes that H and a co-reactant's own species don't crowd the precursor's, though in DFT's layers they do. Many windows rest on that, so a note gives rev-vdW-DF2's value with shared crowding where it differs. Each cycle has its own list of steps, whose choice can change a carbon-bearing precursor's growth hundreds of times, and decide whether there is any. A full layer can jam, since a step's products need their whole size in it, which can give a false lack of growth. Growth can be very sensitive to those sizes: making one residue 7% smaller cut one cycle's a hundredfold, and giving fragments that differ only in H their own sizes, in place of one, moved some onsets by over 200 K, in several functionals alike. Growth counts as the film's where it's near its composition, the precursor doesn't go on depositing with its residues, and no one foreign solid stays favoured, with over one atom a nm² of its foreign elements on the face, through all the doses (in unlimited growth, the precursor's) of the last cycle, or of most of the last ones where they swing. One usually is after some dose, so a real film may be impure. Growth doesn't count as self-limited where a longer dose of the precursor, or of a co-reactant with Al or Zn, was found to raise the deposit steeply, to several layers. All four functionals put every checked deposition from a halide, a carbonyl or RuO4 too far uphill, by about half of its enthalpy's mean size, so a lack of growth, or etching, may be false even where they agree. This model missed our pass mark against published processes (70% of each outcome right, and temperatures within 50 K, better than guessing their median and 75% in order). So did an earlier version, whose cases guided its changes. It ran at its own doses, on flat faces, and is fitted to no case, but wasn't built blind to any. Growth counted, self-limited or not, at any temperature that the paper tried, unless one foreign solid stayed favoured. The figures are rev-vdW-DF2's. Its new cases are too few for a pass. Of 6 processes that grew the metal, it grew it in 3, but all of those are just old cases with one more dose. In 6 that grew an oxide or a nitride, it grew no metal, but nothing else either. For 7 precursors, its temperatures of decomposition were a mean 219 K from the published ones (42% of the absolute temperature; +162 K with its sign), or 120 K (23%; +40 K) if their carbon can become graphite, against 85 K for guessing their median. Many of the published ones are only upper bounds, and one is disputed. On the old cases, which are no test of the changes, it grew the metal in 19 of the 24 that did (RPBE in 4, and rev-vdW-DF2 in 2 if every adsorbate crowds every other), and wrongly in 3 of the 11 that didn't. It was off by 78 K (16%; +58 K) in 18 lowest reported temperatures of growth, against 47 K for guessing, and by 267 K (50%; +255 K) in 8 of decomposition, or 126 K (24%; +37 K) with graphite, against 86 K. Temperatures outside 50 to 650 °C count as those ends, and without graphite 9 of the 15 precursors didn't decompose below 650 °C. Most of the processes that grew the metal burn the ligands of Ru, Rh or Ir, and none confirms the model's growth from a chloride, or of a silicide or an aluminide. The model also missed our pass mark on published processes for Co, Cu, Ni, Pt, W and four nitrides, with no silicide or aluminide among them. They were listed beforehand, but the model was then changed after runs on closely related cycles, and a few weren't calculated. In rev-vdW-DF2 it grew the metal in 13 of 15 that did (7 if every adsorbate crowds every other, and 4 in RPBE), though two of those were only a Cu precursor's own decomposition. The count stayed at 13 until more of nitrogen's steps were added, which made it 14, but that came after these results had been seen, so the gain is no test. It grew the metal in just 2 of 12 more that had been set aside as poorer tests. It grew a conducting nitride in 2 of 10 that did, and only from 450 °C. Of 28 that gave an oxide, another nitride or nothing, it wrongly grew the conductor in 11 (4 with that crowding), and nothing in 14. With O₂ or O₃ as the only co-reactant, all 12 processes of Co, Cu, Ni and W really gave oxides, but it gave the metal in 7. It was off by a mean 122 K (23% of the absolute temperature; +89 K with its sign) in 11 lowest reported temperatures of growth, most of all on the nitrides, against 79 K for guessing their median. In 11 temperatures of decomposition, many only bounds and none on Cu or Ni, it was off by 264 K (51%; +264 K), or 135 K (26%; +84 K) with graphite, against 66 K. Those figures count as 650 °C the 2 that didn't grow below that, and the 7 that didn't decompose (1 with graphite)."], "members": [{"member": "(CH3)2NNH2", "note": "None up to 923 K in rev-vdW-DF2, r²SCAN+rVV10, optB88-vdW and RPBE. The cycles already deposit from 623 K in rev-vdW-DF2 (solid C), 698 K in r²SCAN+rVV10 (solid C), 523 K in optB88-vdW (solid C) and 348 K in RPBE (solid C), and only the favouring of that solid keeps this from counting. How much of it would form wasn't calculated. The precursor's carbon has no sink in the model's main runs, so any that stays shuts the face, and limits the growth by assumption. A lack of deposition by the precursor alone, or a window's upper end, is therefore no sign that it's stable. In the other limit, if its carbon can also become graphite with no barrier, which may be too easy, the precursor alone first goes on depositing at 325 °C in rev-vdW-DF2. Only bare C atoms and chains become graphite, so any other fragments can jam the face, and delay that by over 100 K. Growth counts as self-limited at 125 °C in RPBE, though it's unlimited at a lower temperature. Only thresholds tell the two apart, so it may still rise in step with the dose. Growth counts as self-limited at 500 °C in rev-vdW-DF2, but may not be saturated, since at up to 100 K less the deposit rises steeply with a longer dose."}, {"member": "(CH3)3CNH2", "note": "None up to 923 K in rev-vdW-DF2, r²SCAN+rVV10, optB88-vdW and RPBE. The cycles already deposit from 773 K in rev-vdW-DF2 (solid C), 823 K in r²SCAN+rVV10 (solid C), 598 K in optB88-vdW (solid C) and 348 K in RPBE (solid C), and only the favouring of that solid keeps this from counting. How much of it would form wasn't calculated. The precursor's carbon has no sink in the model's main runs, so any that stays shuts the face, and limits the growth by assumption. A lack of deposition by the precursor alone, or a window's upper end, is therefore no sign that it's stable. In the other limit, if its carbon can also become graphite with no barrier, which may be too easy, the precursor alone first goes on depositing at 325 °C in rev-vdW-DF2. Only bare C atoms and chains become graphite, so any other fragments can jam the face, and delay that by over 100 K. Growth counts as self-limited at 125 °C in RPBE, though it's unlimited at a lower temperature. Only thresholds tell the two apart, so it may still rise in step with the dose."}, {"member": "CH3CH(CH3)OH", "note": "None up to 923 K in rev-vdW-DF2, r²SCAN+rVV10, optB88-vdW and RPBE. The cycles already deposit from 748 K in rev-vdW-DF2 (solid C), 823 K in r²SCAN+rVV10 (solid C), 598 K in optB88-vdW (solid C) and 348 K in RPBE (solid C), and only the favouring of that solid keeps this from counting. How much of it would form wasn't calculated. The precursor's carbon has no sink in the model's main runs, so any that stays shuts the face, and limits the growth by assumption. A lack of deposition by the precursor alone, or a window's upper end, is therefore no sign that it's stable. In the other limit, if its carbon can also become graphite with no barrier, which may be too easy, the precursor alone first goes on depositing at 325 °C in rev-vdW-DF2. Only bare C atoms and chains become graphite, so any other fragments can jam the face, and delay that by over 100 K. Growth counts as self-limited at 125 °C in RPBE, though it's unlimited at a lower temperature. Only thresholds tell the two apart, so it may still rise in step with the dose."}, {"member": "CH3CH2I and then H2", "note": "None up to 923 K in RPBE. With shared crowding, 623 K. The cycles already deposit from 348 K in RPBE (solid C), and only the favouring of that solid keeps this from counting. How much of it would form wasn't calculated. At 350 °C rev-vdW-DF2 favours solid C after Rh(EtCp)(CO)2, by 0.94 eV an atom; and C after CH3CH2I, by 0.96 eV an atom. The model keeps such atoms on top, for another dose to remove, so a real film may be less pure, or that solid. The precursor's carbon has no sink in the model's main runs, so any that stays shuts the face, and limits the growth by assumption. A lack of deposition by the precursor alone, or a window's upper end, is therefore no sign that it's stable. In the other limit, if its carbon can also become graphite with no barrier, which may be too easy, the precursor alone first goes on depositing at 325 °C in rev-vdW-DF2. Only bare C atoms and chains become graphite, so any other fragments can jam the face, and delay that by over 100 K.", "rev-vdW-DF2": 398.0, "r²SCAN+rVV10": 423.0, "optB88-vdW": 373.0}, {"member": "CH3CH2OH", "note": "None up to 923 K in rev-vdW-DF2, r²SCAN+rVV10, optB88-vdW and RPBE. The cycles already deposit from 748 K in rev-vdW-DF2 (solid C), 823 K in r²SCAN+rVV10 (solid C), 598 K in optB88-vdW (solid C) and 348 K in RPBE (solid C), and only the favouring of that solid keeps this from counting. How much of it would form wasn't calculated. The precursor's carbon has no sink in the model's main runs, so any that stays shuts the face, and limits the growth by assumption. A lack of deposition by the precursor alone, or a window's upper end, is therefore no sign that it's stable. In the other limit, if its carbon can also become graphite with no barrier, which may be too easy, the precursor alone first goes on depositing at 325 °C in rev-vdW-DF2. Only bare C atoms and chains become graphite, so any other fragments can jam the face, and delay that by over 100 K. Growth counts as self-limited at 125 °C in RPBE, though it's unlimited at a lower temperature. Only thresholds tell the two apart, so it may still rise in step with the dose."}, {"member": "CH3OH", "note": "None up to 923 K in rev-vdW-DF2, r²SCAN+rVV10, optB88-vdW and RPBE. The cycles already deposit from 748 K in rev-vdW-DF2 (solid C), 798 K in r²SCAN+rVV10 (solid C), 598 K in optB88-vdW (solid C) and 348 K in RPBE (solid C), and only the favouring of that solid keeps this from counting. How much of it would form wasn't calculated. The precursor's carbon has no sink in the model's main runs, so any that stays shuts the face, and limits the growth by assumption. A lack of deposition by the precursor alone, or a window's upper end, is therefore no sign that it's stable. In the other limit, if its carbon can also become graphite with no barrier, which may be too easy, the precursor alone first goes on depositing at 325 °C in rev-vdW-DF2. Only bare C atoms and chains become graphite, so any other fragments can jam the face, and delay that by over 100 K. Growth counts as self-limited at 125 °C in RPBE, though it's unlimited at a lower temperature. Only thresholds tell the two apart, so it may still rise in step with the dose."}, {"member": "H2", "note": "With shared crowding, 623 K. The cycles already deposit from 348 K in RPBE (solid C), and only the favouring of that solid keeps this from counting. How much of it would form wasn't calculated. At 350 °C rev-vdW-DF2 favours solid C after Rh(EtCp)(CO)2, by 0.94 eV an atom. The model keeps such atoms on top, for another dose to remove, so a real film may be less pure, or that solid. The precursor's carbon has no sink in the model's main runs, so any that stays shuts the face, and limits the growth by assumption. A lack of deposition by the precursor alone, or a window's upper end, is therefore no sign that it's stable. In the other limit, if its carbon can also become graphite with no barrier, which may be too easy, the precursor alone first goes on depositing at 325 °C in rev-vdW-DF2. Only bare C atoms and chains become graphite, so any other fragments can jam the face, and delay that by over 100 K.", "rev-vdW-DF2": 398.0, "r²SCAN+rVV10": 423.0, "optB88-vdW": 373.0, "RPBE": 398.0}, {"member": "H2O", "note": "None up to 923 K in RPBE. With shared crowding, none. The cycles already deposit from 573 K in rev-vdW-DF2 (solid C), 648 K in r²SCAN+rVV10 (solid C), 523 K in optB88-vdW (solid C) and 348 K in RPBE (solid C), and only the favouring of that solid keeps this from counting. How much of it would form wasn't calculated. At 400 °C rev-vdW-DF2 favours solid C after Rh(EtCp)(CO)2, by 0.96 eV an atom. The model keeps such atoms on top, for another dose to remove, so a real film may be less pure, or that solid. The precursor's carbon has no sink in the model's main runs, so any that stays shuts the face, and limits the growth by assumption. A lack of deposition by the precursor alone, or a window's upper end, is therefore no sign that it's stable. In the other limit, if its carbon can also become graphite with no barrier, which may be too easy, the precursor alone first goes on depositing at 325 °C in rev-vdW-DF2. Only bare C atoms and chains become graphite, so any other fragments can jam the face, and delay that by over 100 K. Growth counts as self-limited at 125 °C in RPBE, though it's unlimited at a lower temperature. Only thresholds tell the two apart, so it may still rise in step with the dose. Growth counts as self-limited at 500 to 575 °C in rev-vdW-DF2, but may not be saturated, since at up to 100 K less the deposit rises steeply with a longer dose.", "rev-vdW-DF2": 648.0, "r²SCAN+rVV10": 673.0, "optB88-vdW": 648.0}, {"member": "H2O2", "note": "None up to 923 K in RPBE. With shared crowding, 698 K. The cycles already deposit from 473 K in rev-vdW-DF2 (solid C), 523 K in r²SCAN+rVV10 (solid C), 448 K in optB88-vdW (solid C) and 348 K in RPBE (solid C), and only the favouring of that solid keeps this from counting. How much of it would form wasn't calculated. At 325 °C rev-vdW-DF2 favours solid C after Rh(EtCp)(CO)2, by 0.84 eV an atom; and RhO2 after H2O2, by 0.10 eV an atom. The model keeps such atoms on top, for another dose to remove, so a real film may be less pure, or that solid. The precursor's carbon has no sink in the model's main runs, so any that stays shuts the face, and limits the growth by assumption. A lack of deposition by the precursor alone, or a window's upper end, is therefore no sign that it's stable. In the other limit, if its carbon can also become graphite with no barrier, which may be too easy, the precursor alone first goes on depositing at 325 °C in rev-vdW-DF2. Only bare C atoms and chains become graphite, so any other fragments can jam the face, and delay that by over 100 K. At 250 °C in r²SCAN+rVV10 the cycles don't settle, but swing, and their mean is given. Such swings need the model's uniform layer, and may not be real.", "rev-vdW-DF2": 498.0, "r²SCAN+rVV10": 548.0, "optB88-vdW": 498.0}, {"member": "HCHO", "note": "None up to 923 K in rev-vdW-DF2, r²SCAN+rVV10, optB88-vdW and RPBE. The cycles already deposit from 373 K in rev-vdW-DF2 (solid C), 398 K in r²SCAN+rVV10 (solid C), 373 K in optB88-vdW (solid C) and 348 K in RPBE (solid C), and only the favouring of that solid keeps this from counting. How much of it would form wasn't calculated. The precursor's carbon has no sink in the model's main runs, so any that stays shuts the face, and limits the growth by assumption. A lack of deposition by the precursor alone, or a window's upper end, is therefore no sign that it's stable. In the other limit, if its carbon can also become graphite with no barrier, which may be too easy, the precursor alone first goes on depositing at 325 °C in rev-vdW-DF2. Only bare C atoms and chains become graphite, so any other fragments can jam the face, and delay that by over 100 K. Growth counts as self-limited at 125 °C in RPBE, though it's unlimited at a lower temperature. Only thresholds tell the two apart, so it may still rise in step with the dose. "}, {"member": "HCOOH", "note": "None up to 923 K in optB88-vdW and RPBE. With shared crowding, none. The cycles already deposit from 673 K in rev-vdW-DF2 (solid C), 723 K in r²SCAN+rVV10 (solid C), 573 K in optB88-vdW (solid C) and 348 K in RPBE (solid C), and only the favouring of that solid keeps this from counting. How much of it would form wasn't calculated. The precursor's carbon has no sink in the model's main runs, so any that stays shuts the face, and limits the growth by assumption. A lack of deposition by the precursor alone, or a window's upper end, is therefore no sign that it's stable. In the other limit, if its carbon can also become graphite with no barrier, which may be too easy, the precursor alone first goes on depositing at 325 °C in rev-vdW-DF2. Only bare C atoms and chains become graphite, so any other fragments can jam the face, and delay that by over 100 K. Growth counts as self-limited at 125 °C in RPBE, though it's unlimited at a lower temperature. Only thresholds tell the two apart, so it may still rise in step with the dose.", "rev-vdW-DF2": 798.0, "r²SCAN+rVV10": 823.0}, {"member": "HI and then H2", "note": "None up to 923 K in RPBE. With shared crowding, 623 K. The cycles already deposit from 348 K in RPBE (solid C), and only the favouring of that solid keeps this from counting. How much of it would form wasn't calculated. At 350 °C rev-vdW-DF2 favours solid C after Rh(EtCp)(CO)2, by 0.94 eV an atom; and C after HI, by 0.82 eV an atom. The model keeps such atoms on top, for another dose to remove, so a real film may be less pure, or that solid. The precursor's carbon has no sink in the model's main runs, so any that stays shuts the face, and limits the growth by assumption. A lack of deposition by the precursor alone, or a window's upper end, is therefore no sign that it's stable. In the other limit, if its carbon can also become graphite with no barrier, which may be too easy, the precursor alone first goes on depositing at 325 °C in rev-vdW-DF2. Only bare C atoms and chains become graphite, so any other fragments can jam the face, and delay that by over 100 K.", "rev-vdW-DF2": 398.0, "r²SCAN+rVV10": 423.0, "optB88-vdW": 373.0}, {"member": "N2H4", "note": "None up to 923 K in RPBE. With shared crowding, none. The cycles already deposit from 598 K in rev-vdW-DF2 (solid C), 673 K in r²SCAN+rVV10 (solid C), 548 K in optB88-vdW (solid C) and 348 K in RPBE (solid C), and only the favouring of that solid keeps this from counting. How much of it would form wasn't calculated. At 400 °C rev-vdW-DF2 favours solid C after Rh(EtCp)(CO)2, by 0.95 eV an atom. The model keeps such atoms on top, for another dose to remove, so a real film may be less pure, or that solid. The precursor's carbon has no sink in the model's main runs, so any that stays shuts the face, and limits the growth by assumption. A lack of deposition by the precursor alone, or a window's upper end, is therefore no sign that it's stable. In the other limit, if its carbon can also become graphite with no barrier, which may be too easy, the precursor alone first goes on depositing at 325 °C in rev-vdW-DF2. Only bare C atoms and chains become graphite, so any other fragments can jam the face, and delay that by over 100 K. Growth counts as self-limited at 125 °C in RPBE, though it's unlimited at a lower temperature. Only thresholds tell the two apart, so it may still rise in step with the dose.", "rev-vdW-DF2": 673.0, "r²SCAN+rVV10": 698.0, "optB88-vdW": 673.0}, {"member": "N2O", "note": "None up to 923 K in RPBE. With shared crowding, 673 K. The cycles already deposit from 498 K in rev-vdW-DF2 (solid C), 548 K in r²SCAN+rVV10 (solid C), 423 K in optB88-vdW (solid C) and 348 K in RPBE (solid C), and only the favouring of that solid keeps this from counting. How much of it would form wasn't calculated. At 350 °C rev-vdW-DF2 favours solid C after Rh(EtCp)(CO)2, by 0.84 eV an atom; and RhO2 after N2O, by 0.07 eV an atom. The model keeps such atoms on top, for another dose to remove, so a real film may be less pure, or that solid. The precursor's carbon has no sink in the model's main runs, so any that stays shuts the face, and limits the growth by assumption. A lack of deposition by the precursor alone, or a window's upper end, is therefore no sign that it's stable. In the other limit, if its carbon can also become graphite with no barrier, which may be too easy, the precursor alone first goes on depositing at 325 °C in rev-vdW-DF2. Only bare C atoms and chains become graphite, so any other fragments can jam the face, and delay that by over 100 K. Growth counts as self-limited at 125 °C in RPBE, though it's unlimited at a lower temperature. Only thresholds tell the two apart, so it may still rise in step with the dose. At 225 to 250 °C in rev-vdW-DF2; 275 °C in r²SCAN+rVV10; 200 °C in optB88-vdW the cycles don't settle, but swing, and their mean is given. Such swings need the model's uniform layer, and may not be real.", "rev-vdW-DF2": 548.0, "r²SCAN+rVV10": 598.0, "optB88-vdW": 523.0}, {"member": "NH3", "note": "None up to 923 K in RPBE. With shared crowding, none. The cycles already deposit from 623 K in rev-vdW-DF2 (solid C), 698 K in r²SCAN+rVV10 (solid C), 573 K in optB88-vdW (solid C) and 348 K in RPBE (solid C), and only the favouring of that solid keeps this from counting. How much of it would form wasn't calculated. The precursor's carbon has no sink in the model's main runs, so any that stays shuts the face, and limits the growth by assumption. A lack of deposition by the precursor alone, or a window's upper end, is therefore no sign that it's stable. In the other limit, if its carbon can also become graphite with no barrier, which may be too easy, the precursor alone first goes on depositing at 325 °C in rev-vdW-DF2. Only bare C atoms and chains become graphite, so any other fragments can jam the face, and delay that by over 100 K. Growth counts as self-limited at 125 °C in RPBE, though it's unlimited at a lower temperature. Only thresholds tell the two apart, so it may still rise in step with the dose.", "rev-vdW-DF2": 723.0, "r²SCAN+rVV10": 748.0, "optB88-vdW": 723.0}, {"member": "NH3 and then H2", "note": "None up to 923 K in RPBE. With shared crowding, 623 K. The cycles already deposit from 348 K in RPBE (solid C), and only the favouring of that solid keeps this from counting. How much of it would form wasn't calculated. At 350 °C rev-vdW-DF2 favours solid C after Rh(EtCp)(CO)2, by 0.94 eV an atom; and C after NH3, by 0.93 eV an atom. The model keeps such atoms on top, for another dose to remove, so a real film may be less pure, or that solid. The precursor's carbon has no sink in the model's main runs, so any that stays shuts the face, and limits the growth by assumption. A lack of deposition by the precursor alone, or a window's upper end, is therefore no sign that it's stable. In the other limit, if its carbon can also become graphite with no barrier, which may be too easy, the precursor alone first goes on depositing at 325 °C in rev-vdW-DF2. Only bare C atoms and chains become graphite, so any other fragments can jam the face, and delay that by over 100 K.", "rev-vdW-DF2": 398.0, "r²SCAN+rVV10": 423.0, "optB88-vdW": 373.0}, {"member": "O2", "note": "None up to 923 K in RPBE. With shared crowding, 698 K. The cycles already deposit from 423 K in rev-vdW-DF2 (solid C), 473 K in r²SCAN+rVV10 (solid C), 423 K in optB88-vdW (solid C) and 423 K in RPBE (solid C), and only the favouring of that solid keeps this from counting. How much of it would form wasn't calculated. At 300 °C rev-vdW-DF2 favours solid C after Rh(EtCp)(CO)2, by 0.83 eV an atom; and RhO2 after O2, by 0.40 eV an atom. The model keeps such atoms on top, for another dose to remove, so a real film may be less pure, or that solid. The precursor's carbon has no sink in the model's main runs, so any that stays shuts the face, and limits the growth by assumption. A lack of deposition by the precursor alone, or a window's upper end, is therefore no sign that it's stable. In the other limit, if its carbon can also become graphite with no barrier, which may be too easy, the precursor alone first goes on depositing at 325 °C in rev-vdW-DF2. Only bare C atoms and chains become graphite, so any other fragments can jam the face, and delay that by over 100 K. RhO2 leaves as fast as its vapour pressure in the model allows at 350 to 400 °C in RPBE. That rate is an upper bound, and the pressure can be several powers of ten off, so any etching, onset or end of growth there is unsure.", "rev-vdW-DF2": 448.0, "r²SCAN+rVV10": 498.0, "optB88-vdW": 448.0}, {"member": "O2 and then CH3OH", "note": "None up to 923 K in RPBE. With shared crowding, 698 K. The cycles already deposit from 423 K in rev-vdW-DF2 (solid C), 473 K in r²SCAN+rVV10 (solid C), 423 K in optB88-vdW (solid C) and 423 K in RPBE (solid C), and only the favouring of that solid keeps this from counting. How much of it would form wasn't calculated. At 300 °C rev-vdW-DF2 favours solid C after Rh(EtCp)(CO)2, by 0.93 eV an atom; and RhO2 after O2, by 0.40 eV an atom; and C after CH3OH, by 0.21 eV an atom. The model keeps such atoms on top, for another dose to remove, so a real film may be less pure, or that solid. The precursor's carbon has no sink in the model's main runs, so any that stays shuts the face, and limits the growth by assumption. A lack of deposition by the precursor alone, or a window's upper end, is therefore no sign that it's stable. In the other limit, if its carbon can also become graphite with no barrier, which may be too easy, the precursor alone first goes on depositing at 325 °C in rev-vdW-DF2. Only bare C atoms and chains become graphite, so any other fragments can jam the face, and delay that by over 100 K. RhO2 leaves as fast as its vapour pressure in the model allows at 350 to 400 °C in RPBE. That rate is an upper bound, and the pressure can be several powers of ten off, so any etching, onset or end of growth there is unsure.", "rev-vdW-DF2": 448.0, "r²SCAN+rVV10": 498.0, "optB88-vdW": 448.0}, {"member": "O2 and then H2", "note": "None up to 923 K in RPBE. With shared crowding, 598 K. The cycles already deposit from 373 K in RPBE (solid C), and only the favouring of that solid keeps this from counting. How much of it would form wasn't calculated. At 275 °C rev-vdW-DF2 favours solid C after Rh(EtCp)(CO)2, by 0.93 eV an atom; and RhO2 after O2, by 0.39 eV an atom. The model keeps such atoms on top, for another dose to remove, so a real film may be less pure, or that solid. The precursor's carbon has no sink in the model's main runs, so any that stays shuts the face, and limits the growth by assumption. A lack of deposition by the precursor alone, or a window's upper end, is therefore no sign that it's stable. In the other limit, if its carbon can also become graphite with no barrier, which may be too easy, the precursor alone first goes on depositing at 325 °C in rev-vdW-DF2. Only bare C atoms and chains become graphite, so any other fragments can jam the face, and delay that by over 100 K. RhO2 leaves as fast as its vapour pressure in the model allows at 350 to 400 °C in RPBE. That rate is an upper bound, and the pressure can be several powers of ten off, so any etching, onset or end of growth there is unsure.", "rev-vdW-DF2": 398.0, "r²SCAN+rVV10": 448.0, "optB88-vdW": 398.0}, {"member": "O2 and then NH3", "note": "None up to 923 K in RPBE. With shared crowding, none. The cycles already deposit from 423 K in rev-vdW-DF2 (solid C), 473 K in r²SCAN+rVV10 (solid C), 423 K in optB88-vdW (solid C) and 423 K in RPBE (solid C), and only the favouring of that solid keeps this from counting. How much of it would form wasn't calculated. At 300 °C rev-vdW-DF2 favours solid C after Rh(EtCp)(CO)2, by 0.83 eV an atom; and RhO2 after O2, by 0.40 eV an atom; and RhO2 after NH3, by 0.39 eV an atom. The model keeps such atoms on top, for another dose to remove, so a real film may be less pure, or that solid. The precursor's carbon has no sink in the model's main runs, so any that stays shuts the face, and limits the growth by assumption. A lack of deposition by the precursor alone, or a window's upper end, is therefore no sign that it's stable. In the other limit, if its carbon can also become graphite with no barrier, which may be too easy, the precursor alone first goes on depositing at 325 °C in rev-vdW-DF2. Only bare C atoms and chains become graphite, so any other fragments can jam the face, and delay that by over 100 K. RhO2 leaves as fast as its vapour pressure in the model allows at 350 to 400 °C in RPBE. That rate is an upper bound, and the pressure can be several powers of ten off, so any etching, onset or end of growth there is unsure. Growth counts as self-limited at 400 to 450 °C in optB88-vdW, though it's unlimited at a lower temperature. Only thresholds tell the two apart, so it may still rise in step with the dose.", "rev-vdW-DF2": 448.0, "r²SCAN+rVV10": 498.0, "optB88-vdW": 448.0}, {"member": "O3", "note": "None up to 923 K in RPBE. With shared crowding, 523 K. The cycles already deposit from 448 K in RPBE (solid C), and only the favouring of that solid keeps this from counting. How much of it would form wasn't calculated. At 275 °C rev-vdW-DF2 favours solid C after Rh(EtCp)(CO)2, by 0.89 eV an atom; and RhO2 after O3, by 1.21 eV an atom. The model keeps such atoms on top, for another dose to remove, so a real film may be less pure, or that solid. The precursor's carbon has no sink in the model's main runs, so any that stays shuts the face, and limits the growth by assumption. A lack of deposition by the precursor alone, or a window's upper end, is therefore no sign that it's stable. In the other limit, if its carbon can also become graphite with no barrier, which may be too easy, the precursor alone first goes on depositing at 325 °C in rev-vdW-DF2. Only bare C atoms and chains become graphite, so any other fragments can jam the face, and delay that by over 100 K. ", "rev-vdW-DF2": 423.0, "r²SCAN+rVV10": 448.0, "optB88-vdW": 423.0}, {"member": "O3 and then H2", "note": "With shared crowding, 498 K. At 275 °C rev-vdW-DF2 favours solid C after Rh(EtCp)(CO)2, by 0.93 eV an atom; and RhO2 after O3, by 1.21 eV an atom. The model keeps such atoms on top, for another dose to remove, so a real film may be less pure, or that solid. The precursor's carbon has no sink in the model's main runs, so any that stays shuts the face, and limits the growth by assumption. A lack of deposition by the precursor alone, or a window's upper end, is therefore no sign that it's stable. In the other limit, if its carbon can also become graphite with no barrier, which may be too easy, the precursor alone first goes on depositing at 325 °C in rev-vdW-DF2. Only bare C atoms and chains become graphite, so any other fragments can jam the face, and delay that by over 100 K.", "rev-vdW-DF2": 398.0, "r²SCAN+rVV10": 398.0, "optB88-vdW": 398.0, "RPBE": 373.0}, {"member": "chd", "note": "None up to 923 K in rev-vdW-DF2, r²SCAN+rVV10, optB88-vdW and RPBE. The cycles already deposit from 698 K in rev-vdW-DF2 (solid C), 748 K in r²SCAN+rVV10 (solid C), 598 K in optB88-vdW (solid C) and 348 K in RPBE (solid C), and only the favouring of that solid keeps this from counting. How much of it would form wasn't calculated. The precursor's carbon has no sink in the model's main runs, so any that stays shuts the face, and limits the growth by assumption. A lack of deposition by the precursor alone, or a window's upper end, is therefore no sign that it's stable. In the other limit, if its carbon can also become graphite with no barrier, which may be too easy, the precursor alone first goes on depositing at 325 °C in rev-vdW-DF2. Only bare C atoms and chains become graphite, so any other fragments can jam the face, and delay that by over 100 K. Growth counts as self-limited at 125 °C in RPBE, though it's unlimited at a lower temperature. Only thresholds tell the two apart, so it may still rise in step with the dose."}], "agreement": {"margin": 25.0, "all methods but RPBE": {"on_each_member's_sign": {"agree": 16, "disagree": 0}, "on_each_pair's_order": {"agree": 91, "disagree": 0, "too_close_to_tell": 29}}, "all methods": {"on_each_member's_sign": {"agree": 16, "disagree": 0}, "on_each_pair's_order": {"agree": 91, "disagree": 0, "too_close_to_tell": 29}}, "r²SCAN+rVV10 against rev-vdW-DF2": {"on_each_member's_sign": {"agree": 16, "disagree": 0}, "on_each_pair's_order": {"agree": 92, "disagree": 0, "too_close_to_tell": 28}, "mean_difference": 32.8, "mean_absolute_difference_as_percent_of_the_mean_size": 6.5, "mean_absolute_difference_in_changes_between_members_as_percent_of_their_mean_size": 10.9}, "optB88-vdW against rev-vdW-DF2": {"on_each_member's_sign": {"agree": 15, "disagree": 0}, "on_each_pair's_order": {"agree": 76, "disagree": 0, "too_close_to_tell": 29}, "mean_difference": -8.33, "mean_absolute_difference_as_percent_of_the_mean_size": 1.7, "mean_absolute_difference_in_changes_between_members_as_percent_of_their_mean_size": 10.1}, "RPBE against rev-vdW-DF2": {"on_each_member's_sign": {"agree": 2, "disagree": 0}, "on_each_pair's_order": {"agree": 0, "disagree": 0, "too_close_to_tell": 1}, "mean_difference": -12.5, "mean_absolute_difference_as_percent_of_the_mean_size": 3.1, "mean_absolute_difference_in_changes_between_members_as_percent_of_their_mean_size": null}}}, {"quantity": "the width of the film's window of self-limited growth up to 400 °C, in K (25 for each temperature in it)", "methods_and_checks": ["Our own mean-field simulations of thermal ALD on one face of the film, every 25 °C from 50 to 650 °C, with rate constants from plane-wave DFT: rev-vdW-DF2's structures and vibrations, and each functional's single points. Doses are 10 Pa of the precursor for 2 s and 100 Pa of each co-reactant for 10 s. optB88-vdW is close kin to rev-vdW-DF2, and RPBE has no dispersion, which can give a molecule a false barrier to landing. The model has only the film's own surface and buries free carbon only where a quantity says so, so it can miss the decomposition that ends a real window. It assumes that by-products never return, so that an uphill cycle can run, that a dose of Si or B limits itself, and that just one layer of a compound film can react in a cycle, and mixes freely. It also assumes that H and a co-reactant's own species don't crowd the precursor's, though in DFT's layers they do. Many windows rest on that, so a note gives rev-vdW-DF2's value with shared crowding where it differs. Each cycle has its own list of steps, whose choice can change a carbon-bearing precursor's growth hundreds of times, and decide whether there is any. A full layer can jam, since a step's products need their whole size in it, which can give a false lack of growth. Growth can be very sensitive to those sizes: making one residue 7% smaller cut one cycle's a hundredfold, and giving fragments that differ only in H their own sizes, in place of one, moved some onsets by over 200 K, in several functionals alike. Growth counts as the film's where it's near its composition, the precursor doesn't go on depositing with its residues, and no one foreign solid stays favoured, with over one atom a nm² of its foreign elements on the face, through all the doses (in unlimited growth, the precursor's) of the last cycle, or of most of the last ones where they swing. One usually is after some dose, so a real film may be impure. Growth doesn't count as self-limited where a longer dose of the precursor, or of a co-reactant with Al or Zn, was found to raise the deposit steeply, to several layers. All four functionals put every checked deposition from a halide, a carbonyl or RuO4 too far uphill, by about half of its enthalpy's mean size, so a lack of growth, or etching, may be false even where they agree. This model missed our pass mark against published processes (70% of each outcome right, and temperatures within 50 K, better than guessing their median and 75% in order). So did an earlier version, whose cases guided its changes. It ran at its own doses, on flat faces, and is fitted to no case, but wasn't built blind to any. Growth counted, self-limited or not, at any temperature that the paper tried, unless one foreign solid stayed favoured. The figures are rev-vdW-DF2's. Its new cases are too few for a pass. Of 6 processes that grew the metal, it grew it in 3, but all of those are just old cases with one more dose. In 6 that grew an oxide or a nitride, it grew no metal, but nothing else either. For 7 precursors, its temperatures of decomposition were a mean 219 K from the published ones (42% of the absolute temperature; +162 K with its sign), or 120 K (23%; +40 K) if their carbon can become graphite, against 85 K for guessing their median. Many of the published ones are only upper bounds, and one is disputed. On the old cases, which are no test of the changes, it grew the metal in 19 of the 24 that did (RPBE in 4, and rev-vdW-DF2 in 2 if every adsorbate crowds every other), and wrongly in 3 of the 11 that didn't. It was off by 78 K (16%; +58 K) in 18 lowest reported temperatures of growth, against 47 K for guessing, and by 267 K (50%; +255 K) in 8 of decomposition, or 126 K (24%; +37 K) with graphite, against 86 K. Temperatures outside 50 to 650 °C count as those ends, and without graphite 9 of the 15 precursors didn't decompose below 650 °C. Most of the processes that grew the metal burn the ligands of Ru, Rh or Ir, and none confirms the model's growth from a chloride, or of a silicide or an aluminide. The model also missed our pass mark on published processes for Co, Cu, Ni, Pt, W and four nitrides, with no silicide or aluminide among them. They were listed beforehand, but the model was then changed after runs on closely related cycles, and a few weren't calculated. In rev-vdW-DF2 it grew the metal in 13 of 15 that did (7 if every adsorbate crowds every other, and 4 in RPBE), though two of those were only a Cu precursor's own decomposition. The count stayed at 13 until more of nitrogen's steps were added, which made it 14, but that came after these results had been seen, so the gain is no test. It grew the metal in just 2 of 12 more that had been set aside as poorer tests. It grew a conducting nitride in 2 of 10 that did, and only from 450 °C. Of 28 that gave an oxide, another nitride or nothing, it wrongly grew the conductor in 11 (4 with that crowding), and nothing in 14. With O₂ or O₃ as the only co-reactant, all 12 processes of Co, Cu, Ni and W really gave oxides, but it gave the metal in 7. It was off by a mean 122 K (23% of the absolute temperature; +89 K with its sign) in 11 lowest reported temperatures of growth, most of all on the nitrides, against 79 K for guessing their median. In 11 temperatures of decomposition, many only bounds and none on Cu or Ni, it was off by 264 K (51%; +264 K), or 135 K (26%; +84 K) with graphite, against 66 K. Those figures count as 650 °C the 2 that didn't grow below that, and the 7 that didn't decompose (1 with graphite)."], "members": [{"member": "(CH3)2NNH2", "note": "The precursor's carbon has no sink in the model's main runs, so any that stays shuts the face, and limits the growth by assumption. A lack of deposition by the precursor alone, or a window's upper end, is therefore no sign that it's stable. In the other limit, if its carbon can also become graphite with no barrier, which may be too easy, the precursor alone first goes on depositing at 325 °C in rev-vdW-DF2. Only bare C atoms and chains become graphite, so any other fragments can jam the face, and delay that by over 100 K. Growth counts as self-limited at 125 °C in RPBE, though it's unlimited at a lower temperature. Only thresholds tell the two apart, so it may still rise in step with the dose. Growth counts as self-limited at 500 °C in rev-vdW-DF2, but may not be saturated, since at up to 100 K less the deposit rises steeply with a longer dose.", "rev-vdW-DF2": 0.0, "r²SCAN+rVV10": 0.0, "optB88-vdW": 0.0, "RPBE": 0.0}, {"member": "(CH3)3CNH2", "note": "The precursor's carbon has no sink in the model's main runs, so any that stays shuts the face, and limits the growth by assumption. A lack of deposition by the precursor alone, or a window's upper end, is therefore no sign that it's stable. In the other limit, if its carbon can also become graphite with no barrier, which may be too easy, the precursor alone first goes on depositing at 325 °C in rev-vdW-DF2. Only bare C atoms and chains become graphite, so any other fragments can jam the face, and delay that by over 100 K. Growth counts as self-limited at 125 °C in RPBE, though it's unlimited at a lower temperature. Only thresholds tell the two apart, so it may still rise in step with the dose.", "rev-vdW-DF2": 0.0, "r²SCAN+rVV10": 0.0, "optB88-vdW": 0.0, "RPBE": 0.0}, {"member": "CH3CH(CH3)OH", "note": "The precursor's carbon has no sink in the model's main runs, so any that stays shuts the face, and limits the growth by assumption. A lack of deposition by the precursor alone, or a window's upper end, is therefore no sign that it's stable. In the other limit, if its carbon can also become graphite with no barrier, which may be too easy, the precursor alone first goes on depositing at 325 °C in rev-vdW-DF2. Only bare C atoms and chains become graphite, so any other fragments can jam the face, and delay that by over 100 K. Growth counts as self-limited at 125 °C in RPBE, though it's unlimited at a lower temperature. Only thresholds tell the two apart, so it may still rise in step with the dose.", "rev-vdW-DF2": 0.0, "r²SCAN+rVV10": 0.0, "optB88-vdW": 0.0, "RPBE": 0.0}, {"member": "CH3CH2I and then H2", "note": "With shared crowding, 75 K. The precursor's own deposition leaves 75 K of rev-vdW-DF2's window if its carbon can also become graphite with no barrier. At 350 °C rev-vdW-DF2 favours solid C after Rh(EtCp)(CO)2, by 0.94 eV an atom; and C after CH3CH2I, by 0.96 eV an atom. The model keeps such atoms on top, for another dose to remove, so a real film may be less pure, or that solid. The precursor's carbon has no sink in the model's main runs, so any that stays shuts the face, and limits the growth by assumption. A lack of deposition by the precursor alone, or a window's upper end, is therefore no sign that it's stable. In the other limit, if its carbon can also become graphite with no barrier, which may be too easy, the precursor alone first goes on depositing at 325 °C in rev-vdW-DF2. Only bare C atoms and chains become graphite, so any other fragments can jam the face, and delay that by over 100 K.", "rev-vdW-DF2": 150.0, "r²SCAN+rVV10": 225.0, "optB88-vdW": 150.0, "RPBE": 0.0}, {"member": "CH3CH2OH", "note": "The precursor's carbon has no sink in the model's main runs, so any that stays shuts the face, and limits the growth by assumption. A lack of deposition by the precursor alone, or a window's upper end, is therefore no sign that it's stable. In the other limit, if its carbon can also become graphite with no barrier, which may be too easy, the precursor alone first goes on depositing at 325 °C in rev-vdW-DF2. Only bare C atoms and chains become graphite, so any other fragments can jam the face, and delay that by over 100 K. Growth counts as self-limited at 125 °C in RPBE, though it's unlimited at a lower temperature. Only thresholds tell the two apart, so it may still rise in step with the dose.", "rev-vdW-DF2": 0.0, "r²SCAN+rVV10": 0.0, "optB88-vdW": 0.0, "RPBE": 0.0}, {"member": "CH3OH", "note": "The precursor's carbon has no sink in the model's main runs, so any that stays shuts the face, and limits the growth by assumption. A lack of deposition by the precursor alone, or a window's upper end, is therefore no sign that it's stable. In the other limit, if its carbon can also become graphite with no barrier, which may be too easy, the precursor alone first goes on depositing at 325 °C in rev-vdW-DF2. Only bare C atoms and chains become graphite, so any other fragments can jam the face, and delay that by over 100 K. Growth counts as self-limited at 125 °C in RPBE, though it's unlimited at a lower temperature. Only thresholds tell the two apart, so it may still rise in step with the dose.", "rev-vdW-DF2": 0.0, "r²SCAN+rVV10": 0.0, "optB88-vdW": 0.0, "RPBE": 0.0}, {"member": "H2", "note": "With shared crowding, 75 K. The precursor's own deposition leaves 75 K of rev-vdW-DF2's window if its carbon can also become graphite with no barrier. At 350 °C rev-vdW-DF2 favours solid C after Rh(EtCp)(CO)2, by 0.94 eV an atom. The model keeps such atoms on top, for another dose to remove, so a real film may be less pure, or that solid. The precursor's carbon has no sink in the model's main runs, so any that stays shuts the face, and limits the growth by assumption. A lack of deposition by the precursor alone, or a window's upper end, is therefore no sign that it's stable. In the other limit, if its carbon can also become graphite with no barrier, which may be too easy, the precursor alone first goes on depositing at 325 °C in rev-vdW-DF2. Only bare C atoms and chains become graphite, so any other fragments can jam the face, and delay that by over 100 K.", "rev-vdW-DF2": 150.0, "r²SCAN+rVV10": 225.0, "optB88-vdW": 150.0, "RPBE": 0.0}, {"member": "H2O", "note": "With shared crowding, 0 K. The precursor's own deposition leaves 0 K of rev-vdW-DF2's window if its carbon can also become graphite with no barrier. At 400 °C rev-vdW-DF2 favours solid C after Rh(EtCp)(CO)2, by 0.96 eV an atom. The model keeps such atoms on top, for another dose to remove, so a real film may be less pure, or that solid. The precursor's carbon has no sink in the model's main runs, so any that stays shuts the face, and limits the growth by assumption. A lack of deposition by the precursor alone, or a window's upper end, is therefore no sign that it's stable. In the other limit, if its carbon can also become graphite with no barrier, which may be too easy, the precursor alone first goes on depositing at 325 °C in rev-vdW-DF2. Only bare C atoms and chains become graphite, so any other fragments can jam the face, and delay that by over 100 K. Growth counts as self-limited at 125 °C in RPBE, though it's unlimited at a lower temperature. Only thresholds tell the two apart, so it may still rise in step with the dose. Growth counts as self-limited at 500 to 575 °C in rev-vdW-DF2, but may not be saturated, since at up to 100 K less the deposit rises steeply with a longer dose.", "rev-vdW-DF2": 50.0, "r²SCAN+rVV10": 25.0, "optB88-vdW": 50.0, "RPBE": 0.0}, {"member": "H2O2", "note": "With shared crowding, 0 K. The precursor's own deposition leaves 125 K of rev-vdW-DF2's window if its carbon can also become graphite with no barrier. At 325 °C rev-vdW-DF2 favours solid C after Rh(EtCp)(CO)2, by 0.84 eV an atom; and RhO2 after H2O2, by 0.10 eV an atom. The model keeps such atoms on top, for another dose to remove, so a real film may be less pure, or that solid. The precursor's carbon has no sink in the model's main runs, so any that stays shuts the face, and limits the growth by assumption. A lack of deposition by the precursor alone, or a window's upper end, is therefore no sign that it's stable. In the other limit, if its carbon can also become graphite with no barrier, which may be too easy, the precursor alone first goes on depositing at 325 °C in rev-vdW-DF2. Only bare C atoms and chains become graphite, so any other fragments can jam the face, and delay that by over 100 K. At 250 °C in r²SCAN+rVV10 the cycles don't settle, but swing, and their mean is given. Such swings need the model's uniform layer, and may not be real.", "rev-vdW-DF2": 200.0, "r²SCAN+rVV10": 150.0, "optB88-vdW": 100.0, "RPBE": 0.0}, {"member": "HCHO", "note": "The precursor's carbon has no sink in the model's main runs, so any that stays shuts the face, and limits the growth by assumption. A lack of deposition by the precursor alone, or a window's upper end, is therefore no sign that it's stable. In the other limit, if its carbon can also become graphite with no barrier, which may be too easy, the precursor alone first goes on depositing at 325 °C in rev-vdW-DF2. Only bare C atoms and chains become graphite, so any other fragments can jam the face, and delay that by over 100 K. Growth counts as self-limited at 125 °C in RPBE, though it's unlimited at a lower temperature. Only thresholds tell the two apart, so it may still rise in step with the dose. ", "rev-vdW-DF2": 0.0, "r²SCAN+rVV10": 0.0, "optB88-vdW": 0.0, "RPBE": 0.0}, {"member": "HCOOH", "note": "The precursor's carbon has no sink in the model's main runs, so any that stays shuts the face, and limits the growth by assumption. A lack of deposition by the precursor alone, or a window's upper end, is therefore no sign that it's stable. In the other limit, if its carbon can also become graphite with no barrier, which may be too easy, the precursor alone first goes on depositing at 325 °C in rev-vdW-DF2. Only bare C atoms and chains become graphite, so any other fragments can jam the face, and delay that by over 100 K. Growth counts as self-limited at 125 °C in RPBE, though it's unlimited at a lower temperature. Only thresholds tell the two apart, so it may still rise in step with the dose.", "rev-vdW-DF2": 0.0, "r²SCAN+rVV10": 0.0, "optB88-vdW": 0.0, "RPBE": 0.0}, {"member": "HI and then H2", "note": "With shared crowding, 75 K. The precursor's own deposition leaves 75 K of rev-vdW-DF2's window if its carbon can also become graphite with no barrier. At 350 °C rev-vdW-DF2 favours solid C after Rh(EtCp)(CO)2, by 0.94 eV an atom; and C after HI, by 0.82 eV an atom. The model keeps such atoms on top, for another dose to remove, so a real film may be less pure, or that solid. The precursor's carbon has no sink in the model's main runs, so any that stays shuts the face, and limits the growth by assumption. A lack of deposition by the precursor alone, or a window's upper end, is therefore no sign that it's stable. In the other limit, if its carbon can also become graphite with no barrier, which may be too easy, the precursor alone first goes on depositing at 325 °C in rev-vdW-DF2. Only bare C atoms and chains become graphite, so any other fragments can jam the face, and delay that by over 100 K.", "rev-vdW-DF2": 150.0, "r²SCAN+rVV10": 225.0, "optB88-vdW": 125.0, "RPBE": 0.0}, {"member": "N2H4", "note": "With shared crowding, 0 K. The precursor's own deposition leaves 0 K of rev-vdW-DF2's window if its carbon can also become graphite with no barrier. At 400 °C rev-vdW-DF2 favours solid C after Rh(EtCp)(CO)2, by 0.95 eV an atom. The model keeps such atoms on top, for another dose to remove, so a real film may be less pure, or that solid. The precursor's carbon has no sink in the model's main runs, so any that stays shuts the face, and limits the growth by assumption. A lack of deposition by the precursor alone, or a window's upper end, is therefore no sign that it's stable. In the other limit, if its carbon can also become graphite with no barrier, which may be too easy, the precursor alone first goes on depositing at 325 °C in rev-vdW-DF2. Only bare C atoms and chains become graphite, so any other fragments can jam the face, and delay that by over 100 K. Growth counts as self-limited at 125 °C in RPBE, though it's unlimited at a lower temperature. Only thresholds tell the two apart, so it may still rise in step with the dose.", "rev-vdW-DF2": 25.0, "r²SCAN+rVV10": 0.0, "optB88-vdW": 25.0, "RPBE": 0.0}, {"member": "N2O", "note": "With shared crowding, 25 K. The precursor's own deposition leaves 75 K of rev-vdW-DF2's window if its carbon can also become graphite with no barrier. At 350 °C rev-vdW-DF2 favours solid C after Rh(EtCp)(CO)2, by 0.84 eV an atom; and RhO2 after N2O, by 0.07 eV an atom. The model keeps such atoms on top, for another dose to remove, so a real film may be less pure, or that solid. The precursor's carbon has no sink in the model's main runs, so any that stays shuts the face, and limits the growth by assumption. A lack of deposition by the precursor alone, or a window's upper end, is therefore no sign that it's stable. In the other limit, if its carbon can also become graphite with no barrier, which may be too easy, the precursor alone first goes on depositing at 325 °C in rev-vdW-DF2. Only bare C atoms and chains become graphite, so any other fragments can jam the face, and delay that by over 100 K. Growth counts as self-limited at 125 °C in RPBE, though it's unlimited at a lower temperature. Only thresholds tell the two apart, so it may still rise in step with the dose. At 225 to 250 °C in rev-vdW-DF2; 275 °C in r²SCAN+rVV10; 200 °C in optB88-vdW the cycles don't settle, but swing, and their mean is given. Such swings need the model's uniform layer, and may not be real.", "rev-vdW-DF2": 150.0, "r²SCAN+rVV10": 100.0, "optB88-vdW": 75.0, "RPBE": 0.0}, {"member": "NH3", "note": "The precursor's carbon has no sink in the model's main runs, so any that stays shuts the face, and limits the growth by assumption. A lack of deposition by the precursor alone, or a window's upper end, is therefore no sign that it's stable. In the other limit, if its carbon can also become graphite with no barrier, which may be too easy, the precursor alone first goes on depositing at 325 °C in rev-vdW-DF2. Only bare C atoms and chains become graphite, so any other fragments can jam the face, and delay that by over 100 K. Growth counts as self-limited at 125 °C in RPBE, though it's unlimited at a lower temperature. Only thresholds tell the two apart, so it may still rise in step with the dose.", "rev-vdW-DF2": 0.0, "r²SCAN+rVV10": 0.0, "optB88-vdW": 0.0, "RPBE": 0.0}, {"member": "NH3 and then H2", "note": "With shared crowding, 75 K. The precursor's own deposition leaves 75 K of rev-vdW-DF2's window if its carbon can also become graphite with no barrier. At 350 °C rev-vdW-DF2 favours solid C after Rh(EtCp)(CO)2, by 0.94 eV an atom; and C after NH3, by 0.93 eV an atom. The model keeps such atoms on top, for another dose to remove, so a real film may be less pure, or that solid. The precursor's carbon has no sink in the model's main runs, so any that stays shuts the face, and limits the growth by assumption. A lack of deposition by the precursor alone, or a window's upper end, is therefore no sign that it's stable. In the other limit, if its carbon can also become graphite with no barrier, which may be too easy, the precursor alone first goes on depositing at 325 °C in rev-vdW-DF2. Only bare C atoms and chains become graphite, so any other fragments can jam the face, and delay that by over 100 K.", "rev-vdW-DF2": 150.0, "r²SCAN+rVV10": 225.0, "optB88-vdW": 150.0, "RPBE": 0.0}, {"member": "O2", "note": "With shared crowding, 0 K. The precursor's own deposition leaves 175 K of rev-vdW-DF2's window if its carbon can also become graphite with no barrier. At 300 °C rev-vdW-DF2 favours solid C after Rh(EtCp)(CO)2, by 0.83 eV an atom; and RhO2 after O2, by 0.40 eV an atom. The model keeps such atoms on top, for another dose to remove, so a real film may be less pure, or that solid. The precursor's carbon has no sink in the model's main runs, so any that stays shuts the face, and limits the growth by assumption. A lack of deposition by the precursor alone, or a window's upper end, is therefore no sign that it's stable. In the other limit, if its carbon can also become graphite with no barrier, which may be too easy, the precursor alone first goes on depositing at 325 °C in rev-vdW-DF2. Only bare C atoms and chains become graphite, so any other fragments can jam the face, and delay that by over 100 K. RhO2 leaves as fast as its vapour pressure in the model allows at 350 to 400 °C in RPBE. That rate is an upper bound, and the pressure can be several powers of ten off, so any etching, onset or end of growth there is unsure.", "rev-vdW-DF2": 250.0, "r²SCAN+rVV10": 200.0, "optB88-vdW": 150.0, "RPBE": 0.0}, {"member": "O2 and then CH3OH", "note": "With shared crowding, 0 K. The precursor's own deposition leaves 175 K of rev-vdW-DF2's window if its carbon can also become graphite with no barrier. At 300 °C rev-vdW-DF2 favours solid C after Rh(EtCp)(CO)2, by 0.93 eV an atom; and RhO2 after O2, by 0.40 eV an atom; and C after CH3OH, by 0.21 eV an atom. The model keeps such atoms on top, for another dose to remove, so a real film may be less pure, or that solid. The precursor's carbon has no sink in the model's main runs, so any that stays shuts the face, and limits the growth by assumption. A lack of deposition by the precursor alone, or a window's upper end, is therefore no sign that it's stable. In the other limit, if its carbon can also become graphite with no barrier, which may be too easy, the precursor alone first goes on depositing at 325 °C in rev-vdW-DF2. Only bare C atoms and chains become graphite, so any other fragments can jam the face, and delay that by over 100 K. RhO2 leaves as fast as its vapour pressure in the model allows at 350 to 400 °C in RPBE. That rate is an upper bound, and the pressure can be several powers of ten off, so any etching, onset or end of growth there is unsure.", "rev-vdW-DF2": 250.0, "r²SCAN+rVV10": 200.0, "optB88-vdW": 250.0, "RPBE": 0.0}, {"member": "O2 and then H2", "note": "With shared crowding, 100 K. The precursor's own deposition leaves 225 K of rev-vdW-DF2's window if its carbon can also become graphite with no barrier. At 275 °C rev-vdW-DF2 favours solid C after Rh(EtCp)(CO)2, by 0.93 eV an atom; and RhO2 after O2, by 0.39 eV an atom. The model keeps such atoms on top, for another dose to remove, so a real film may be less pure, or that solid. The precursor's carbon has no sink in the model's main runs, so any that stays shuts the face, and limits the growth by assumption. A lack of deposition by the precursor alone, or a window's upper end, is therefore no sign that it's stable. In the other limit, if its carbon can also become graphite with no barrier, which may be too easy, the precursor alone first goes on depositing at 325 °C in rev-vdW-DF2. Only bare C atoms and chains become graphite, so any other fragments can jam the face, and delay that by over 100 K. RhO2 leaves as fast as its vapour pressure in the model allows at 350 to 400 °C in RPBE. That rate is an upper bound, and the pressure can be several powers of ten off, so any etching, onset or end of growth there is unsure.", "rev-vdW-DF2": 300.0, "r²SCAN+rVV10": 250.0, "optB88-vdW": 300.0, "RPBE": 0.0}, {"member": "O2 and then NH3", "note": "With shared crowding, 0 K. The precursor's own deposition leaves 175 K of rev-vdW-DF2's window if its carbon can also become graphite with no barrier. At 300 °C rev-vdW-DF2 favours solid C after Rh(EtCp)(CO)2, by 0.83 eV an atom; and RhO2 after O2, by 0.40 eV an atom; and RhO2 after NH3, by 0.39 eV an atom. The model keeps such atoms on top, for another dose to remove, so a real film may be less pure, or that solid. The precursor's carbon has no sink in the model's main runs, so any that stays shuts the face, and limits the growth by assumption. A lack of deposition by the precursor alone, or a window's upper end, is therefore no sign that it's stable. In the other limit, if its carbon can also become graphite with no barrier, which may be too easy, the precursor alone first goes on depositing at 325 °C in rev-vdW-DF2. Only bare C atoms and chains become graphite, so any other fragments can jam the face, and delay that by over 100 K. RhO2 leaves as fast as its vapour pressure in the model allows at 350 to 400 °C in RPBE. That rate is an upper bound, and the pressure can be several powers of ten off, so any etching, onset or end of growth there is unsure. Growth counts as self-limited at 400 to 450 °C in optB88-vdW, though it's unlimited at a lower temperature. Only thresholds tell the two apart, so it may still rise in step with the dose.", "rev-vdW-DF2": 250.0, "r²SCAN+rVV10": 200.0, "optB88-vdW": 175.0, "RPBE": 0.0}, {"member": "O3", "note": "With shared crowding, 50 K. The precursor's own deposition leaves 200 K of rev-vdW-DF2's window if its carbon can also become graphite with no barrier. At 275 °C rev-vdW-DF2 favours solid C after Rh(EtCp)(CO)2, by 0.89 eV an atom; and RhO2 after O3, by 1.21 eV an atom. The model keeps such atoms on top, for another dose to remove, so a real film may be less pure, or that solid. The precursor's carbon has no sink in the model's main runs, so any that stays shuts the face, and limits the growth by assumption. A lack of deposition by the precursor alone, or a window's upper end, is therefore no sign that it's stable. In the other limit, if its carbon can also become graphite with no barrier, which may be too easy, the precursor alone first goes on depositing at 325 °C in rev-vdW-DF2. Only bare C atoms and chains become graphite, so any other fragments can jam the face, and delay that by over 100 K. ", "rev-vdW-DF2": 275.0, "r²SCAN+rVV10": 250.0, "optB88-vdW": 125.0, "RPBE": 0.0}, {"member": "O3 and then H2", "note": "With shared crowding, 175 K. The precursor's own deposition leaves 225 K of rev-vdW-DF2's window if its carbon can also become graphite with no barrier. At 275 °C rev-vdW-DF2 favours solid C after Rh(EtCp)(CO)2, by 0.93 eV an atom; and RhO2 after O3, by 1.21 eV an atom. The model keeps such atoms on top, for another dose to remove, so a real film may be less pure, or that solid. The precursor's carbon has no sink in the model's main runs, so any that stays shuts the face, and limits the growth by assumption. A lack of deposition by the precursor alone, or a window's upper end, is therefore no sign that it's stable. In the other limit, if its carbon can also become graphite with no barrier, which may be too easy, the precursor alone first goes on depositing at 325 °C in rev-vdW-DF2. Only bare C atoms and chains become graphite, so any other fragments can jam the face, and delay that by over 100 K.", "rev-vdW-DF2": 300.0, "r²SCAN+rVV10": 300.0, "optB88-vdW": 300.0, "RPBE": 0.0}, {"member": "chd", "note": "The precursor's carbon has no sink in the model's main runs, so any that stays shuts the face, and limits the growth by assumption. A lack of deposition by the precursor alone, or a window's upper end, is therefore no sign that it's stable. In the other limit, if its carbon can also become graphite with no barrier, which may be too easy, the precursor alone first goes on depositing at 325 °C in rev-vdW-DF2. Only bare C atoms and chains become graphite, so any other fragments can jam the face, and delay that by over 100 K. Growth counts as self-limited at 125 °C in RPBE, though it's unlimited at a lower temperature. Only thresholds tell the two apart, so it may still rise in step with the dose.", "rev-vdW-DF2": 0.0, "r²SCAN+rVV10": 0.0, "optB88-vdW": 0.0, "RPBE": 0.0}], "agreement": {"margin": 25.0, "all methods but RPBE": {"on_each_member's_sign": {"agree": 12, "disagree": 0, "too_close_to_tell": 11}, "on_each_pair's_order": {"agree": 152, "disagree": 6, "too_close_to_tell": 95}}, "all methods": {"on_each_member's_sign": {"agree": 0, "disagree": 0, "too_close_to_tell": 23}, "on_each_pair's_order": {"agree": 0, "disagree": 6, "too_close_to_tell": 247}}, "r²SCAN+rVV10 against rev-vdW-DF2": {"on_each_member's_sign": {"agree": 12, "disagree": 0, "too_close_to_tell": 11}, "on_each_pair's_order": {"agree": 155, "disagree": 4, "too_close_to_tell": 94}, "mean_difference": -3.26, "mean_absolute_difference_as_percent_of_the_mean_size": 25.5, "mean_absolute_difference_in_changes_between_members_as_percent_of_their_mean_size": 34.7}, "optB88-vdW against rev-vdW-DF2": {"on_each_member's_sign": {"agree": 13, "disagree": 0, "too_close_to_tell": 10}, "on_each_pair's_order": {"agree": 170, "disagree": 3, "too_close_to_tell": 80}, "mean_difference": -22.8, "mean_absolute_difference_as_percent_of_the_mean_size": 19.8, "mean_absolute_difference_in_changes_between_members_as_percent_of_their_mean_size": 29.4}, "RPBE against rev-vdW-DF2": {"on_each_member's_sign": {"agree": 0, "disagree": 0, "too_close_to_tell": 23}, "on_each_pair's_order": {"agree": 0, "disagree": 0, "too_close_to_tell": 253}, "mean_difference": -115.0, "mean_absolute_difference_as_percent_of_the_mean_size": 100.0, "mean_absolute_difference_in_changes_between_members_as_percent_of_their_mean_size": 100.0}}}]}